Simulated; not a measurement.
{"material": "amorphous As₃₂Ge₁₈Se₅₀", "family": "chalcogenide glasses", "design": {"Ge": 18, "As": 32, "Sb": 0, "Si": 0, "Ga": 0, "chalcogens": {"Se": 100}}, "nominal_atomic_percent": {"As": 32, "Ge": 18, "Se": 50.0}, "method": "One small cell of this glass, which a learned potential quenched from the melt. r²SCAN-D3 in the DFT code relaxed the atoms without spin, in a cell whose volume the potential had set, and HSE06 was run on the result. A gap lies between a cell's highest filled and lowest empty levels at Γ. The gap without tail states leaves about four orbitals per hundred atoms out of each band. The formation energy is from the elements' crystals, with no correction. The quench is many orders of magnitude faster than any real melt's, and the glass has no hydrogen or pores, so a deposited film may be denser or lighter. This composition may crystallise or unmix when it is really melted. In tests r²SCAN-D3 lowered the potential's resting cells by 20 to 75 meV/atom, so the potential's structures are approximate.", "check_against_measurements": "None of these values has been checked against measurements.", "atoms_in_the_cell": {"As": 26, "Ge": 15, "Se": 41}, "shows_crystalline_order": false, "formation_energy_ev_per_atom": -0.073, "r2scan_gap_ev": 0.756, "r2scan_gap_without_tail_states_ev": 1.621, "hse06_gap_ev": 1.085, "hse06_gap_without_tail_states_ev": 2.095, "relaxation": {"converged": true, "steps": 15, "energy_change_ev": -2.249, "largest_force_left_ev_per_angstrom": 0.043}, "structure_from_the_learned_potential": {"cubic_cell_side_angstrom": 13.503, "positions_angstrom": {"As": [[11.738, 0.626, 9.871], [1.156, 2.724, 2.965], [2.168, 6.619, 0.62], [3.435, 6.117, 6.965], [1.637, 9.821, 11.958], [8.489, 5.199, 2.316], [0.02, 7.703, 6.073], [7.022, 10.375, 9.992], [10.103, 0.024, 8.083], [4.101, 2.112, 11.882], [11.4, 1.324, 1.063], [0.34, 8.086, 13.269], [0.631, 12.057, 1.143], [7.237, 1.94, 6.467], [1.029, 6.027, 7.64], [8.347, 5.32, 7.062], [1.412, 4.769, 12.63], [2.394, 7.907, 10.573], [11.669, 4.586, 3.255], [8.142, 1.476, 8.75], [3.891, 7.467, 12.517], [5.322, 6.498, 2.076], [11.871, 6.643, 1.894], [0.61, 4.866, 4.185], [12.777, 3.372, 1.423], [9.792, 6.397, 0.539]], "Ge": [[7.818, 8.21, 10.816], [5.959, 13.328, 4.13], [8.867, 10.659, 13.092], [10.491, 8.342, 7.975], [12.608, 13.36, 2.642], [8.074, 3.642, 12.468], [5.082, 11.963, 11.118], [2.084, 9.006, 5.628], [3.135, 12.214, 4.191], [7.95, 0.61, 1.213], [11.596, 10.08, 2.232], [4.571, 1.751, 9.469], [1.898, 13.301, 9.954], [7.104, 4.525, 10.271], [2.914, 5.94, 4.533]], "Se": [[10.313, 6.55, 6.406], [8.919, 3.453, 5.635], [0.406, 4.039, 6.419], [6.155, 13.486, 9.015], [9.231, 4.499, 9.135], [3.043, 8.134, 3.613], [8.09, 1.247, 12.419], [5.524, 3.714, 8.56], [5.195, 11.068, 3.884], [7.14, 9.763, 7.621], [7.297, 7.051, 3.286], [2.636, 13.048, 1.982], [9.573, 1.809, 2.523], [11.195, 10.243, 13.388], [4.511, 4.654, 3.379], [10.34, 4.41, 12.831], [6.709, 4.544, 0.783], [13.273, 12.282, 9.571], [7.491, 8.69, 13.131], [2.463, 1.47, 8.383], [7.904, 11.745, 1.462], [13.448, 1.233, 4.399], [11.058, 11.895, 3.668], [5.862, 1.191, 2.163], [3.382, 4.386, 11.333], [7.98, 13.396, 5.363], [11.797, 1.675, 7.726], [4.05, 0.618, 5.309], [10.106, 7.828, 10.306], [10.748, 8.185, 3.345], [12.781, 9.084, 7.89], [6.159, 6.721, 10.07], [0.403, 6.576, 11.194], [3.666, 9.78, 13.249], [8.851, 11.654, 10.898], [2.055, 0.805, 12.112], [3.732, 8.491, 7.251], [0.491, 9.916, 2.265], [3.32, 11.413, 9.538], [9.366, 10.265, 7.098], [1.485, 11.314, 5.63]]}}, "structure_relaxed_by_dft": {"cubic_cell_side_angstrom": 13.503, "positions_angstrom": {"As": [[11.873, 1.244, 9.824], [1.343, 2.764, 2.954], [1.989, 6.444, 0.704], [3.549, 6.162, 7.072], [1.36, 9.614, 12.041], [8.285, 5.162, 1.641], [0.096, 7.729, 6.298], [6.934, 10.317, 9.916], [10.174, 0.421, 8.267], [3.986, 2.189, 11.973], [11.687, 1.366, 0.999], [0.16, 8.006, 0.048], [0.775, 12.01, 1.104], [7.164, 2.113, 6.602], [1.146, 5.992, 7.695], [8.398, 5.399, 7.037], [1.065, 4.668, 12.696], [2.029, 7.681, 10.632], [11.288, 4.339, 3.423], [8.25, 1.894, 8.88], [3.633, 7.14, 12.493], [5.396, 6.741, 2.234], [11.711, 6.294, 1.99], [0.809, 4.921, 4.165], [12.786, 3.46, 1.687], [9.997, 6.292, 0.171]], "Ge": [[7.766, 8.174, 10.734], [6.054, 13.48, 4.22], [8.771, 10.614, 13.006], [10.539, 8.274, 8.01], [12.774, 13.338, 2.635], [8.407, 3.492, 13.022], [4.899, 11.909, 10.811], [2.15, 9.036, 5.802], [3.27, 12.267, 4.266], [8.109, 0.487, 1.156], [11.522, 10.056, 2.163], [4.449, 1.74, 9.561], [1.783, 13.244, 9.902], [7.107, 4.397, 10.543], [3.073, 5.923, 4.639]], "Se": [[10.522, 6.41, 6.503], [8.696, 3.63, 5.478], [0.666, 4.046, 6.389], [5.763, 13.397, 8.937], [9.202, 4.148, 9.052], [2.921, 8.162, 3.748], [8.13, 1.18, 12.374], [5.411, 3.757, 8.789], [5.39, 11.183, 4.109], [7.32, 10.14, 7.53], [7.586, 7.243, 2.948], [2.918, 12.521, 1.896], [9.763, 1.833, 2.323], [11.131, 10.514, 13.339], [4.878, 4.82, 3.606], [10.644, 4.249, 12.494], [6.257, 5.444, 0.356], [13.016, 12.607, 9.813], [7.574, 8.563, 13.052], [2.325, 1.546, 8.474], [7.553, 11.646, 1.204], [0.35, 1.069, 4.377], [11.182, 11.864, 3.652], [6.122, 1.291, 2.242], [2.946, 4.276, 11.205], [8.034, 0.132, 5.519], [11.871, 1.91, 7.525], [4.054, 0.826, 5.186], [10.061, 7.715, 10.278], [10.704, 8.149, 3.261], [12.801, 9.02, 8.173], [6.236, 6.622, 9.945], [0.08, 6.301, 11.199], [3.541, 9.528, 13.034], [8.706, 11.624, 10.813], [2.282, 0.535, 12.153], [3.881, 8.497, 7.345], [0.418, 9.752, 2.031], [2.902, 11.209, 9.474], [9.619, 10.34, 7.276], [1.521, 11.321, 5.557]]}}, "run_times": ["a learned potential's quench at 0.5 K/ps in LAMMPS, 4 melts to a run, 4 runs (400 atoms): 5,649 to 5,680 s each on 4 vCPUs (AMD EPYC).", "a learned potential's quench of 6 small cells in LAMMPS (82 atoms): 491 s on 4 vCPUs (AMD EPYC).", "r²SCAN-D3 relaxation, 6 runs (80 to 82 atoms): 139 to 354 s each on 16 vCPUs (AMD EPYC, Intel Xeon).", "r²SCAN-D3 single point, 6 runs (80 to 82 atoms): 11 to 24 s each on 16 vCPUs (AMD EPYC, Intel Xeon).", "HSE06 single point, 6 runs (80 to 82 atoms): 30 to 77 s each on 16 vCPUs (AMD EPYC, Intel Xeon)."]}